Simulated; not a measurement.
{"film": "amorphous Al–Sn–Zn oxide (Al:Sn:Zn = 1:2:4)", "defect": "an oxygen vacancy", "series": "Oxygen vacancies in amorphous Al–Sn–Zn oxide (Al:Sn:Zn = 1:2:4), from site to site", "method": "Plane-wave PAW DFT in our DFT code, at the one k-point (¼, ¼, ¼) and at the film's own fixed lattice. r²SCAN found the structures, with the middle of a smooth cutoff at 330 eV in the searches and then at 540 eV. HSE06, DD-PBE0 and HISS are single points at those structures, at 510 eV. DD-PBE0 has 1/ε∞ = 0.287 of exact exchange, by the film's calculated ε∞, and HISS is a double range-separated hybrid. An even number of electrons was relaxed without spin, and then tested for a lower magnetic state in r²SCAN, but in the hybrids only at saddles with a narrow gap. \"HSE06, relaxed\" is no single point, but has each structure converged again in HSE06. At each charge DFT relaxed starting structures about the site, and for a full shell that stayed there a learned potential proposed more. The lowest form at the site was taken, which needn't be the lowest in the cell. Where hops were searched, it then settled, step by step, into any lower minimum that it reaches with its electrons kept, either over less than 0.2 eV or, if that minimum is no hop away, by a way no higher than its lowest hop. Values are for the settled form unless they say otherwise. A vacancy lies at that O site of the perfect film which is left over when all O are matched to those by the least movement, so it can move while trapped electrons stay on some of the same metals. An ionised one often settles at another site, and its main level then includes that move. Annealing, which wasn't done, would let an ionised one find lower sites and the glass close up further about it, and so raise its levels. Where no other start held two electrons, some moved metals or an O by 1 to 3 Å to make room for them, and how fast such a form arises is unknown. A hop moves an O or H by over 1.5 Å to another site, or changes what an H is bonded to. It keeps any trapped electrons at every minimum and saddle on its way, and in r²SCAN has a barrier back of at least 0.15 eV. Its barrier is r²SCAN's highest saddle over the start, with no zero-point energy or correction for images. Where it has several, those within 0.1 eV of that one were tested too, and some lower ones, as where its prefactor is large. Its rate adds the waiting time over any of them that lengthens the wait by a quarter or more in some method. An untested one may still be the slowest. A rate is along that one way, and counts no time in any minimum but the start. A hop's end may fall further. A single hop may be undone, so these aren't the activation energies of diffusion. Climbing-image nudged elastic bands (NEBs) ran towards the likeliest neighbouring minima. A saddle was sought at each hump, and any that converged was relaxed down both sides, until saddles, or NEBs with no hump, joined the two ends, or a few rounds had run. The lowest hops found are given, with each sort of end in turn. Rates are from harmonic transition-state theory with quantum modes and no thermal expansion, times Skodje and Truhlar's tunnelling factor for a parabolic barrier. A prefactor is one saddle's rate divided by exp(−barrier/kT), so it includes the zero-point energy, which the barrier leaves out. Every method's rate has r²SCAN's prefactor, in which any other mode within 15 cm⁻¹ of zero counts as 15. The modes are the whole cell's, at the lower cutoff. Structures and charges are r²SCAN's. A metal counts as bonded to O and to H within 2.35 and 2.2 Å for Al, 2.6 and 2.35 Å for Sn and 2.5 and 2.25 Å for Zn. A bond to O is broken or made if it passes that by 0.15 Å on both sides. Coordinates are in Å from the O, the vacant site, the H or the middle of two H.", "film's_making": "The film is modelled by 6 cubic and periodic cells of 165 atoms, with no surface and no hydrogen of their own. They're fully oxidised (Al at +3, Sn at +4, Zn at +2), so no cation dopes them, and they have no carriers. A learned potential cooled each from a melt, at 30 K/ps from 1,900 to 700 K, at no pressure. Its cations began mixed at random, and cells so small can't show whether they would separate. r²SCAN relaxed the cells to zero pressure, though a cube keeps a shear stress, mostly of 1 to 2 GPa, and aged them: it put a vacancy (neutral, and +2) or a proton at each O, or a hydride beside each metal atom, relaxed, undid that and relaxed again, and kept forms that were over 0.04 eV lower with no O–O or metal–metal bond. A wider search can still find lower ones. A sputtered or ALD film isn't made so, and its structure may differ.", "known_errors": "A random sample of defects was repeated, across some tens of amorphous oxides of In or Sn with various other cations. At the same structures, 55 r²SCAN barriers differed in VASP by 0.04 eV (root mean square; 5% of their mean). Against the RPA at the same structures, 227 barriers differed by 14% of their mean in r²SCAN, 8% in HSE06, 7% in DD-PBE0 and 18% in HISS (root mean squares). On average r²SCAN's were 7% lower, and HISS's 7% higher. The following tests are of the same methods in amorphous In–Ga–Zn oxides, and not in this film. At 34 sites r²SCAN's search was repeated with twice the effort and another seed. Of their 50 lowest barriers, 37 stayed within 0.05 eV. The rest moved by a median of 24%, and three several-fold, mostly as the defect began in another form. At the full cutoff and with opposite finite differences, 12 hops' r²SCAN prefactors moved by 0.08 of a decade (root mean square; 20%), but the harmonic approximation itself wasn't tested. Converged again in cells eight times as large, in r²SCAN at the lower cutoff, 61 barriers moved by 0.10 eV (root mean square; 12% of their mean), and most where the defect rearranges the film widely. Nine more had saddles whose filled level lay over r²SCAN's conduction edge or within 0.3 eV of it, and at least four of those ionised. Even with their electrons kept at the defect, the nine fell by 25% on average (17% in HSE06 at those structures), and two by over 75%. ", "lab_check": "Nothing that this method gives for defects in this film has been checked against measurements. Against six measured amorphous oxides with Sn or Mg, HSE06's gaps were on average 31% too narrow, and HISS's and DD-PBE0's 12 and 15% off (root mean squares). What follows is of the same method in oxides of In, Ga and Zn alone. We found no measured barrier or rate that is known to be this defect's, so these values are unchecked. Models of films' anneals and transistors' drift that were built on like calculations have missed their tests against measurements.", "cell": {"atoms": "Al10 Sn20 Zn40 O95", "side_Å": 12.65, "film's_density_g/cm³": 5.56}, "site": "cell 6, site 159 (SnZn3), an O that was chosen at random, apart from its cell's others", "charges": [{"charge": "+2", "start": {"vacant_O_site_in_the_perfect_film": {"its_metals_(and_how_many_O_each_has)": "Zn at 1.92 Å (4 O), Zn at 1.96 Å (4 O), Zn at 2.08 Å (5 O), Sn at 2.09 Å (6 O)", "Bader_charge_e": -1.3, "electron's_potential_energy_over_the_mean_at_O_eV": 0.1}}, "search": "10 relaxations at neighbouring places, 34 NEBs and 36 saddles", "hops": [{"hop": "the vacancy moves", "saddles_on_the_way": 3, "film's_change": {"furthest_move": "O by 2.16 Å", "move_over_0.5_Å": "3 O and 3 Zn", "bonds_broken": "1 Al–O and 6 Zn–O", "bonds_made": "1 Al–O and 5 Zn–O"}, "saddle": {"its_unstable_mode_moves_most": "O", "moving_O's_metals": "Zn at 1.83 Å (4 O), Sn at 1.91 Å (5 O)", "atoms_within_3.5_Å_of_the_moving_O_xyz": "O 0.00 0.00 0.00; Zn 1.56 -0.87 -0.39; Sn -0.89 1.58 0.60; O -2.22 1.29 -0.87; O -1.74 0.38 2.17; Al -1.86 0.00 -2.12; Zn -0.32 -0.57 2.94; O 1.41 -2.73 -0.08; O -0.44 -0.56 -3.12; O -0.11 3.20 -0.40; O 3.24 -0.35 0.47; O 2.40 -0.37 -2.26", "imaginary_wavenumber_cm⁻¹": 153}, "end": {"metals_about_the_emptied_site": "SnZn2"}, "end_over_the_start_eV": {"r²SCAN": -0.57, "HSE06": -0.56, "DD-PBE0": -0.55, "HISS": -0.59, "HSE06, relaxed": -0.56}, "barrier_eV": {"r²SCAN": 0.61, "HSE06": 0.75, "DD-PBE0": 0.81, "HISS": 0.95, "HSE06, relaxed": 0.73}, "barrier's_range_across_methods": {"eV": 0.34, "percent_of_their_mean": 44}, "zero-point_change_eV": -0.07, "rates": {"100 °C": {"prefactor_THz": 300.0, "log10_of_the_rate_per_second": {"r²SCAN": 6.2, "HSE06": 4.4, "DD-PBE0": 3.5, "HISS": 1.6, "HSE06, relaxed": 4.6}, "range_in_decades": 4.6}, "250 °C": {"prefactor_THz": 230.0, "log10_of_the_rate_per_second": {"r²SCAN": 8.5, "HSE06": 7.1, "DD-PBE0": 6.6, "HISS": 5.2, "HSE06, relaxed": 7.3}, "range_in_decades": 3.3}, "400 °C": {"prefactor_THz": 200.0, "log10_of_the_rate_per_second": {"r²SCAN": 9.7, "HSE06": 8.7, "DD-PBE0": 8.2, "HISS": 7.2, "HSE06, relaxed": 8.8}, "range_in_decades": 2.6}}}, {"hop": "the vacancy moves", "saddles_on_the_way": 2, "film's_change": {"furthest_move": "Zn by 2.07 Å", "move_over_0.5_Å": "4 Zn and 4 O", "bonds_broken": "1 Sn–O and 5 Zn–O", "bonds_made": "2 Sn–O and 5 Zn–O"}, "saddle": {"its_unstable_mode_moves_most": "O", "moving_O's_metals": "Zn at 1.89 Å (4 O), Zn at 1.89 Å (4 O)", "atoms_within_3.5_Å_of_the_moving_O_xyz": "O 0.00 0.00 0.00; Zn 1.52 -0.71 -0.86; Zn 0.12 -0.23 1.88; Sn 1.34 2.32 0.42; O 2.70 0.77 0.29; Sn -2.39 -0.58 -1.46; Zn -1.69 2.16 -0.91; O -2.77 0.83 -0.01; O -1.49 0.93 -2.47; O -1.42 -1.44 2.39; O -0.42 3.10 0.06; O 1.57 -0.04 -2.73; Zn -2.88 -0.37 1.45; O 0.42 1.48 2.87; O 1.82 -0.74 2.78; Zn -1.73 -2.81 0.96; O 1.51 -2.61 -1.74", "imaginary_wavenumber_cm⁻¹": 173}, "end": {"metals_about_the_emptied_site": "SnZn2"}, "end_over_the_start_eV": {"r²SCAN": -0.39, "HSE06": -0.33, "DD-PBE0": -0.3, "HISS": -0.25, "HSE06, relaxed": -0.35}, "barrier_eV": {"r²SCAN": 0.74, "HSE06": 0.88, "DD-PBE0": 0.93, "HISS": 1.02, "HSE06, relaxed": 0.87}, "barrier's_range_across_methods": {"eV": 0.28, "percent_of_their_mean": 32}, "zero-point_change_eV": -0.03, "rates": {"100 °C": {"prefactor_THz": 19.0, "log10_of_the_rate_per_second": {"r²SCAN": 3.3, "HSE06": 1.3, "DD-PBE0": 0.7, "HISS": -0.4, "HSE06, relaxed": 1.6}, "range_in_decades": 3.8}, "250 °C": {"prefactor_THz": 17.0, "log10_of_the_rate_per_second": {"r²SCAN": 6.2, "HSE06": 4.7, "DD-PBE0": 4.3, "HISS": 3.5, "HSE06, relaxed": 4.9}, "range_in_decades": 2.7}, "400 °C": {"prefactor_THz": 17.0, "log10_of_the_rate_per_second": {"r²SCAN": 7.7, "HSE06": 6.6, "DD-PBE0": 6.3, "HISS": 5.6, "HSE06, relaxed": 6.7}, "range_in_decades": 2.1}}}, {"hop": "the vacancy moves", "saddles_on_the_way": 2, "film's_change": {"furthest_move": "O by 2.61 Å", "move_over_0.5_Å": "4 O and 3 Zn", "bonds_broken": "2 Sn–O and 5 Zn–O", "bonds_made": "1 Sn–O and 5 Zn–O"}, "saddle": {"its_unstable_mode_moves_most": "O", "moving_O's_metals": "Zn at 1.95 Å (4 O), Zn at 1.99 Å (3 O), Zn at 2.01 Å (4 O)", "atoms_within_3.5_Å_of_the_moving_O_xyz": "O 0.00 0.00 0.00; Zn -1.21 -0.48 -1.45; Zn 1.31 -1.46 0.30; Zn 0.84 1.82 0.20; Zn -2.18 -0.15 1.77; O -1.27 -2.35 -1.23; O 2.60 1.24 -0.69; O 0.57 2.43 -1.75; Sn 1.65 0.85 -2.43; O 0.40 -2.93 1.13; O -0.25 3.03 1.22; O -0.06 -0.13 -3.29; O 2.67 0.65 2.00; Zn -1.51 -3.03 0.59; O -2.94 0.43 -1.79", "imaginary_wavenumber_cm⁻¹": 115}, "end": {"metals_about_the_emptied_site": "Sn2Zn"}, "end_over_the_start_eV": {"r²SCAN": -0.62, "HSE06": -0.74, "DD-PBE0": -0.78, "HISS": -0.96, "HSE06, relaxed": -0.74}, "barrier_eV": {"r²SCAN": 0.87, "HSE06": 0.87, "DD-PBE0": 0.9, "HISS": 0.91, "HSE06, relaxed": 0.86}, "barrier's_range_across_methods": {"eV": 0.05, "percent_of_their_mean": 5}, "zero-point_change_eV": -0.01, "rates": {"100 °C": {"prefactor_THz": 7.9, "log10_of_the_rate_per_second": {"r²SCAN": 1.1, "HSE06": 1.2, "DD-PBE0": 0.8, "HISS": 0.6, "HSE06, relaxed": 1.3}, "range_in_decades": 0.7}, "250 °C": {"prefactor_THz": 8.0, "log10_of_the_rate_per_second": {"r²SCAN": 4.5, "HSE06": 4.5, "DD-PBE0": 4.3, "HISS": 4.1, "HSE06, relaxed": 4.6}, "range_in_decades": 0.5}, "400 °C": {"prefactor_THz": 8.0, "log10_of_the_rate_per_second": {"r²SCAN": 6.4, "HSE06": 6.4, "DD-PBE0": 6.2, "HISS": 6.1, "HSE06, relaxed": 6.5}, "range_in_decades": 0.4}}}]}, {"charge": "0", "start": {"vacant_O_site_in_the_perfect_film": {"its_metals_(and_how_many_O_each_has)": "Zn at 1.92 Å (4 O), Zn at 1.96 Å (4 O), Zn at 2.08 Å (5 O), Sn at 2.09 Å (6 O)", "Bader_charge_e": -1.3, "electron's_potential_energy_over_the_mean_at_O_eV": 0.1}, "trapped_electrons": {"of_the_highest_filled_level": "Zn with 3 O has 17% (and gains 0.46 e), Zn with 3 O has 16% (and gains 0.42 e), Sn with 5 O has 7% (and gains 0.34 e)", "closest_of_those_metals": "Zn–Zn at 2.71 Å, against 3.49 in the perfect film"}}, "search": "11 relaxations at neighbouring places, 16 NEBs and 20 saddles", "ionising": "It can give electrons to the conduction band. In r²SCAN the lowest such way found has its top 0.98 eV over the start. That is only an upper bound, and has no rate, since the band lies well over its true edge at this k-point. That way is lower than any hop that was found at this charge, so in r²SCAN it would probably ionise first.", "hops": [{"hop": "the vacancy moves", "saddles_on_the_way": 2, "film's_change": {"furthest_move": "O by 2.43 Å", "move_over_0.5_Å": "3 O and 2 Zn", "bonds_broken": "2 Sn–O and 3 Zn–O", "bonds_made": "3 Sn–O and 2 Zn–O"}, "saddle": {"its_unstable_mode_moves_most": "O", "moving_O's_metals": "Zn at 2.01 Å (4 O), Zn at 2.03 Å (3 O), Zn at 2.04 Å (4 O), Zn at 2.15 Å (4 O)", "atoms_within_3.5_Å_of_the_moving_O_xyz": "O 0.00 0.00 0.00; Zn -1.12 -0.43 -1.61; Zn 1.43 -1.44 0.13; Zn 0.88 1.84 0.03; Zn -1.69 0.01 1.33; O -1.11 -2.32 -1.41; O 2.67 1.22 -0.82; O 0.52 -2.92 0.96; O 0.68 2.43 -1.91; Sn 1.77 0.83 -2.59; O -0.18 3.08 1.05; O -1.84 -1.78 2.02; Zn -1.40 -2.96 0.41; O 2.78 0.65 1.86; O 0.04 -0.13 -3.47; O -2.84 0.39 -2.01", "imaginary_wavenumber_cm⁻¹": 91}, "end": {"trapped_electrons": {"of_the_highest_filled_level": "Sn with 4 O has 35% (and gains 1.11 e)"}, "metals_about_the_emptied_site": "SnZn3"}, "end_over_the_start_eV": {"r²SCAN": -0.49, "HSE06": -0.57, "DD-PBE0": -0.64, "HISS": -0.82, "HSE06, relaxed": -0.58}, "barrier_eV": {"r²SCAN": 1.04, "HSE06": 1.27, "DD-PBE0": 1.44, "HISS": 1.72, "HSE06, relaxed": 1.29}, "barrier's_range_across_methods": {"eV": 0.67, "percent_of_their_mean": 50}, "zero-point_change_eV": -0.08, "rates": {"100 °C": {"prefactor_THz": 370.0, "log10_of_the_rate_per_second": {"DD-PBE0": -4.8}}, "250 °C": {"prefactor_THz": 270.0, "log10_of_the_rate_per_second": {"DD-PBE0": 0.6}}, "400 °C": {"prefactor_THz": 240.0, "log10_of_the_rate_per_second": {"DD-PBE0": 3.6}}}, "notes": ["At the saddle, in r²SCAN, HSE06, HISS and relaxed HSE06, the highest filled level lies over the conduction edge or within 0.3 eV of it, so in a larger cell the band may take its electrons.", "At the saddle, in HISS, two electrons are unpaired, though the structure was found without spin.", "At the saddle, the program warns of gap_may_close in HISS and relaxed HSE06."]}], "notes": ["The search went on past any minimum in which its electrons stayed on the same two metals, or in the same lone pair of a Sn, Sb or Ge, and counted that as its own site."]}], "note_on_the_runs": "A run of rough relaxations has up to four, with the time of all and the steps of the longest.", "run_times": ["rough r²SCAN relaxations of a search, in our DFT code, 6 runs (164 atoms): 377 to 1,099 s each on 4 vCPUs (AMD EPYC, Intel Xeon).", "rough r²SCAN bands, with their saddles and descents, in our DFT code, 50 runs (164 atoms): 400 to 6,736 s each on 4 vCPUs (AMD EPYC, Intel Xeon).", "r²SCAN saddle search and single point, in our DFT code, 5 runs (164 atoms): 188 to 298 s each on 8 vCPUs (AMD EPYC, Intel Xeon).", "single points in HSE06, DD-PBE0, HISS, with the search for lower states, in our DFT code, 8 runs (164 atoms): 36 to 197 s each on one H100.", "HSE06 saddle search and single point, in our DFT code, 4 runs (164 atoms): 32 to 51 s each on one H100.", "r²SCAN relaxation and single point, in our DFT code, 4 runs (164 atoms): 153 to 441 s each on 8 vCPUs (AMD EPYC, Intel Xeon).", "HSE06 relaxation and single point, in our DFT code, 4 runs (164 atoms): 21 to 38 s each on one H100.", "the whole cell's rough r²SCAN force constants, by finite differences, in our DFT code, 6 runs (164 atoms): 167 to 230 s each on one H100."]}